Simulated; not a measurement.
{"material": "Pnma P₂O₅(100) on R3m BaTiO₃(11-20)", "family": "junctions of semiconductors and insulators", "design": {"substrate": "BaTiO3 R3m", "film": "P2O5", "fit": 1}, "method": "One abrupt interface between two stoichiometric slabs in vacuum, at 0 K, with the film strained to the substrate. Indices are on the axes of each space group's standard setting. Each crystal was relaxed beforehand in r²SCAN+rVV10 in VASP. The learned potential PET-MAD ranked its faces and endings, and with D3 chose the arrangement, and but for magnetic metals and some other magnets set the film's thinning and inner displacements and each slab's far face, which DFT holds as they are. r²SCAN+rVV10 in our DFT code (PAW, 480 eV, dipole correction) relaxed up to 6 Å on each side of the interface, and the same atoms of each slab alone, for up to three pairs of endings. The values are those of the pair with the highest work of separation less the cost of its two cuts, which is the potential's less what the bare slabs gain in DFT. Band edges are those of the unstrained bulk crystals in HSE06, plus any spin–orbit shift from r²SCAN in VASP, lined up by the atoms' potentials in each slab's middle, and followed to the interface along any field there.", "check_against_measurements": {"summary": "The valence offsets were compared with published measurements on 103 pairs, whatever face was measured, and the conduction offsets on 40, many of them derived from measured gaps. They were 0.91 and 0.93 eV off (root mean square). Half of the valence offsets were within 0.38 eV, but 19 missed by over 1 eV, and the worst by 3.9 eV. Sorted afterwards, those with a face that is said to be made neutral by a partly filled plane, or with a warning of a field, did no better than predicting no change, and those with a gap of over 6 eV were about 1.2 eV off. The work and the dipole are unchecked. About a fifth of the library was added after this comparison: most of its magnets, ordered alloys and semimetals, every crystal of over 24 atoms, and those with Pr, Nd or a noble gas.", "properties": {"valence offset": {"bar": "missed, with a mean error in a change of 0.92 eV, against a bar of 0.35 and 1.76 for predicting no change", "least_change_taken_as_resolved": "0.95 eV"}, "conduction offset": {"bar": "missed, with a mean error in a change of 0.70 eV, against a bar of 0.35 and 1.42 for predicting no change", "least_change_taken_as_resolved": "0.95 eV"}}}, "warnings": ["Only those faces of P₂O₅ that have small cells were tried, so it may have one of lower energy.", "Nothing tests how far the two crystals would react in time, or whether this interface could be grown. Other faces, endings or oxygen contents can give very different values."], "caution": "Some of these results are doubtful; see the notes after them.", "substrate": {"formula": "BaTiO3", "space_group": "R3m", "lattice_lengths_A": [5.654, 5.654, 6.944], "face": "(11-20)", "cells_in_the_ending": 1, "outer_planes_before_relaxing": "O, BaTiO at 1.4 Å, O₂ at 2.8 Å (the cut goes through a plane of O₂, and leaves it partly filled, with O)", "on_the_relaxed_bare_face": "each element's outermost atom lies at a depth of 0.0 Å for O, 1.0 Å for Ba and 1.2 Å for Ti", "hse06_gap_eV": 3.67, "r2scan_rvv10_gap_without_spin_orbit_coupling_eV": 2.6, "spin_orbit_coupling_included": true, "bare_ionisation_energy_eV": 7.01, "bare_electron_affinity_eV": 3.35}, "film": {"formula": "P2O5", "space_group": "Pnma", "lattice_lengths_A": [9.046, 4.888, 7.095], "face": "(100)", "cells_in_the_ending": 1, "outer_planes_before_relaxing": "O, P at 1.4 Å, O₃ at 1.7 Å, PO at 2.6 Å", "on_the_relaxed_bare_face": "each element's outermost atom lies at a depth of 0.0 Å for O and 1.3 Å for P", "note": "The lattice lengths are the unstrained crystal's, and the bare levels the strained film's.", "hse06_gap_eV": 7.61, "r2scan_rvv10_gap_without_spin_orbit_coupling_eV": 6.35, "spin_orbit_coupling_included": false, "bare_ionisation_energy_eV": 10.86, "bare_electron_affinity_eV": 3.25}, "fit": "2 cells of P₂O₅(100) on 3 of BaTiO₃(11-20), with [001] along [0001], in 68.0 Å² and 217 atoms; the film is strained by +0.2% and −2.1% in the plane and +0.5% along its normal", "values": {"valence_offset_eV": -2.13, "conduction_offset_eV": 1.81, "work_of_separation_J_per_m2": 1.3, "shortest_distance_across_A": 1.5, "interface_dipole_eV": 1.71, "alignment": "straddling (type I), with the lower conduction edge in BaTiO₃ and the higher valence edge in BaTiO₃"}, "standard_errors": {}, "definitions": {"valence_offset_eV": "The film's valence edge less the substrate's.", "conduction_offset_eV": "The film's conduction edge less the substrate's.", "work_of_separation_J_per_m2": "The energy to part the interface into two relaxed slabs, with the film still strained.", "shortest_distance_across_A": "The shortest distance between an atom of the substrate and one of the film.", "interface_dipole_eV": "How far joining raises the film's levels against the substrate's, from where a common vacuum level puts them."}, "search": ["the learned potential PET-MAD, with D3's dispersion, relaxed 32 placings, and has a work of separation of 1.24 J/m² for this one", "BaTiO₃ ends, before relaxing and in one cell of its face, in O, BaTiO at 1.4 Å, O₂ at 2.8 Å (the cut goes through a plane of O₂, and leaves it partly filled, with O)", "P₂O₅ ends, before relaxing and in one cell of its face, in O, P at 1.4 Å, O₃ at 1.7 Å, PO at 2.6 Å"], "other_endings": [], "bonding": "shortest distance across 1.50 Å (P–O, the film's atom first); contacts within 1.17 times their covalent radii and 0.7 Å of both atoms' shortest: P–O 1.5 per nm² at 1.50 Å, O–Ti 2.9 per nm² at 2.28–2.32 Å, O–Ba 8.8 per nm² at 2.67–3.03 Å, P–Ba 1.5 per nm² at 3.61 Å", "structure": {"cell_A": [[4.017, 5.664, 0.0], [-7.988, 5.664, 0.0], [0.0, 0.0, 51.84]], "symbols": "O Ba Ti O O O Ba Ti O O O Ba Ti O O O Ba Ti O O O Ba Ti O O O Ba Ti O O O Ba Ti O O O Ba Ti O O O Ba Ti O O O Ba Ti O O O Ba Ti O O O Ba Ti O O O Ba Ti O O O Ba Ti O O O Ba Ti O O O Ba Ti O O O Ba Ti O O O Ba Ti O O O Ba Ti O O O Ba Ti O O O Ba Ti O O O P O O O O P P O O O O P O O P O O O O P P O O O O P O O P O O O O P P O O O O P O O P O O O O P P O O O O P O O P O O O O P P O O O O P O O P O O O O P P O O O O P O O P O O O O P P O O O O P O O P O O O O P P O O O O P O", "substrate_atoms": 105, "positions_from_the_learned_potential_A": [[-2.01, 9.9, 6.5], [-4.01, 5.64, 7.54], [-1.98, 8.7, 7.76], [-0.03, 8.33, 7.68], [-2.02, 9.82, 9.17], [-2.03, 6.91, 9.02], [0.02, 8.49, 10.53], [-1.93, 5.74, 10.48], [-4.06, 5.61, 10.48], [-2.02, 7.0, 11.9], [-2.02, 9.83, 11.93], [-3.99, 5.66, 13.33], [-1.94, 8.55, 13.33], [-0.05, 8.44, 13.33], [-2.02, 9.83, 14.73], [-2.02, 7.0, 14.76], [0.02, 8.49, 16.16], [-1.95, 5.72, 16.16], [-4.05, 5.6, 16.16], [-2.02, 7.0, 17.55], [-2.02, 9.83, 17.59], [-3.99, 5.66, 18.98], [-1.94, 8.55, 18.98], [-0.05, 8.44, 18.98], [-2.02, 9.83, 20.33], [-2.02, 7.01, 20.45], [-0.01, 8.49, 21.76], [-1.89, 5.75, 21.89], [-4.07, 5.64, 21.83], [-1.99, 6.9, 23.34], [-2.01, 9.85, 23.12], [-4.04, 5.73, 24.81], [-2.01, 8.72, 24.54], [0.03, 8.38, 24.59], [-1.9, 9.86, 25.82], [1.98, 4.23, 6.5], [4.0, 5.64, 7.54], [2.0, 3.03, 7.76], [-4.03, 8.33, 7.68], [1.97, 4.16, 9.17], [-6.03, 6.91, 9.02], [-3.98, 8.49, 10.53], [-5.93, 5.74, 10.48], [3.94, 5.61, 10.48], [-6.03, 7.0, 11.9], [1.97, 4.17, 11.93], [-3.97, 11.33, 13.33], [-5.94, 8.55, 13.33], [-4.05, 8.44, 13.33], [1.97, 4.17, 14.73], [-6.03, 7.0, 14.76], [-3.98, 8.49, 16.16], [-5.95, 5.72, 16.16], [3.95, 5.6, 16.16], [-6.03, 7.0, 17.55], [1.97, 4.17, 17.59], [-3.97, 11.33, 18.98], [-5.94, 8.55, 18.98], [-4.05, 8.44, 18.98], [1.97, 4.2, 20.34], [-6.03, 7.03, 20.41], [-3.98, 8.48, 21.81], [-5.93, 5.76, 21.86], [3.93, 5.62, 21.79], [-6.06, 6.95, 23.25], [2.01, 4.14, 23.07], [3.98, 5.62, 25.0], [1.92, 3.07, 24.57], [-4.0, 8.43, 24.6], [1.9, 4.34, 25.73], [-2.03, 4.23, 6.5], [-0.0, 5.64, 7.54], [-2.0, 3.03, 7.76], [-0.04, 2.67, 7.68], [-2.03, 4.16, 9.17], [1.97, 6.91, 9.02], [0.0, 2.82, 10.53], [2.07, 5.74, 10.48], [-0.06, 5.61, 10.48], [1.98, 7.0, 11.9], [-2.03, 4.17, 11.93], [0.01, 5.66, 13.33], [-1.95, 2.89, 13.33], [-0.06, 2.77, 13.33], [-2.03, 4.17, 14.73], [1.98, 7.0, 14.76], [0.0, 2.83, 16.16], [2.05, 5.72, 16.16], [-0.05, 5.6, 16.16], [1.98, 7.0, 17.55], [-2.03, 4.17, 17.59], [0.01, 5.66, 18.98], [-1.95, 2.89, 18.98], [-0.06, 2.77, 18.98], [-2.04, 4.15, 20.34], [1.97, 7.01, 20.44], [0.02, 2.83, 21.75], [2.08, 5.67, 21.81], [-0.06, 5.6, 21.8], [1.99, 6.94, 23.32], [-2.1, 4.15, 23.14], [-0.03, 5.92, 25.47], [-1.99, 2.83, 24.33], [-0.09, 2.87, 24.46], [-2.09, 4.15, 25.94], [-4.98, 4.54, 45.34], [-5.37, 4.0, 44.06], [-0.92, 8.16, 43.79], [-2.91, 9.59, 43.8], [-3.43, 6.74, 43.56], [-4.85, 4.74, 42.75], [-3.93, 10.26, 42.79], [-3.96, 6.0, 42.44], [-4.81, 9.02, 42.4], [-7.38, 5.4, 41.73], [1.08, 2.51, 41.45], [-4.92, 6.76, 41.45], [-5.37, 8.24, 41.15], [-2.33, 8.26, 40.84], [-5.04, 8.69, 39.81], [-2.04, 8.69, 39.48], [-0.52, 8.76, 39.13], [-2.52, 10.16, 39.16], [-4.05, 5.84, 38.97], [-2.63, 7.89, 38.28], [-3.49, 10.88, 38.17], [-3.5, 6.64, 37.9], [-6.63, 6.46, 37.79], [-4.03, 10.09, 37.1], [1.47, 3.08, 36.91], [-4.52, 7.35, 36.94], [-6.04, 7.29, 36.6], [-5.02, 4.48, 36.29], [-6.32, 6.86, 35.23], [-5.31, 4.06, 34.93], [-0.82, 8.26, 34.61], [-2.82, 9.67, 34.59], [-3.3, 6.92, 34.43], [-4.72, 4.88, 33.73], [-3.83, 10.37, 33.62], [-3.85, 6.13, 33.36], [-4.71, 9.12, 33.25], [-7.3, 5.5, 32.56], [1.17, 2.59, 32.39], [-4.82, 6.85, 32.36], [-5.3, 8.31, 32.06], [-2.27, 8.3, 31.7], [-5.02, 8.77, 30.7], [-2.02, 8.7, 30.33], [-0.48, 8.78, 29.93], [-2.49, 10.18, 30.01], [-3.88, 5.8, 29.72], [-2.63, 7.93, 29.13], [-3.44, 10.9, 29.0], [-3.2, 6.5, 28.65], [-6.53, 6.48, 28.67], [-3.92, 10.23, 27.81], [1.9, 3.11, 28.2], [-4.34, 7.16, 27.6], [-5.85, 7.36, 27.6], [-6.32, 7.23, 26.21], [-0.98, 1.7, 45.34], [-1.37, 1.17, 44.06], [3.08, 5.33, 43.79], [1.08, 6.76, 43.8], [0.56, 3.91, 43.56], [-0.86, 1.9, 42.75], [0.06, 7.43, 42.79], [0.04, 3.17, 42.44], [-0.82, 6.18, 42.4], [-3.39, 2.57, 41.73], [-2.91, 5.34, 41.45], [-0.93, 3.93, 41.45], [-1.37, 5.41, 41.15], [1.66, 5.43, 40.84], [-1.05, 5.86, 39.81], [1.95, 5.86, 39.48], [3.48, 5.93, 39.13], [1.48, 7.33, 39.16], [-0.06, 3.01, 38.97], [1.37, 5.05, 38.28], [0.51, 8.05, 38.17], [0.49, 3.81, 37.9], [-2.64, 3.63, 37.79], [-0.04, 7.26, 37.1], [-2.52, 5.91, 36.91], [-0.53, 4.52, 36.94], [-2.05, 4.46, 36.6], [-1.03, 1.65, 36.29], [-2.33, 4.03, 35.23], [-1.31, 1.22, 34.93], [3.17, 5.43, 34.61], [1.18, 6.83, 34.59], [0.69, 4.09, 34.43], [-0.72, 2.04, 33.73], [0.16, 7.54, 33.62], [0.15, 3.29, 33.36], [-0.71, 6.29, 33.25], [-3.31, 2.67, 32.56], [-2.83, 5.42, 32.39], [-0.83, 4.02, 32.36], [-1.3, 5.47, 32.07], [1.72, 5.43, 31.71], [-0.99, 5.89, 30.7], [1.95, 5.89, 30.36], [3.47, 5.91, 29.95], [1.49, 7.34, 30.03], [-0.05, 2.92, 29.88], [1.21, 5.12, 29.18], [0.49, 8.0, 29.01], [0.6, 3.71, 28.88], [-2.58, 3.46, 28.41], [-0.05, 7.19, 27.94], [-2.28, 5.96, 27.62], [-0.32, 3.98, 27.62], [-1.69, 3.29, 27.1], [-1.6, 1.87, 26.62]], "relaxed_positions_A": [[-2.01, 9.9, 6.5], [-4.01, 5.64, 7.54], [-1.98, 8.7, 7.76], [-0.03, 8.33, 7.68], [-2.02, 9.82, 9.17], [-2.03, 6.91, 9.02], [0.02, 8.49, 10.53], [-1.93, 5.74, 10.48], [-4.06, 5.61, 10.48], [-2.02, 7.0, 11.9], [-2.02, 9.83, 11.93], [-3.99, 5.66, 13.33], [-1.94, 8.55, 13.33], [-0.05, 8.44, 13.33], [-2.02, 9.83, 14.73], [-2.02, 7.0, 14.76], [0.02, 8.49, 16.16], [-1.95, 5.72, 16.16], [-4.05, 5.6, 16.16], [-2.02, 7.0, 17.55], [-2.02, 9.83, 17.59], [-3.99, 5.66, 18.98], [-1.94, 8.55, 18.98], [-0.05, 8.44, 18.98], [-2.02, 9.81, 20.36], [-2.03, 7.0, 20.43], [-0.04, 8.48, 21.77], [-1.94, 5.75, 21.82], [-4.06, 5.59, 21.83], [-2.02, 6.91, 23.27], [-1.98, 9.79, 23.19], [-4.06, 5.63, 24.72], [-2.11, 8.65, 24.69], [0.12, 8.36, 24.66], [-1.91, 9.9, 25.85], [1.98, 4.23, 6.5], [4.0, 5.64, 7.54], [2.0, 3.03, 7.76], [-4.03, 8.33, 7.68], [1.97, 4.16, 9.17], [-6.03, 6.91, 9.02], [-3.98, 8.49, 10.53], [-5.93, 5.74, 10.48], [3.94, 5.61, 10.48], [-6.03, 7.0, 11.9], [1.97, 4.17, 11.93], [-3.97, 11.33, 13.33], [-5.94, 8.55, 13.33], [-4.05, 8.44, 13.33], [1.97, 4.17, 14.73], [-6.03, 7.0, 14.76], [-3.98, 8.49, 16.16], [-5.95, 5.72, 16.16], [3.95, 5.6, 16.16], [-6.03, 7.0, 17.55], [1.97, 4.17, 17.59], [-3.97, 11.33, 18.98], [-5.94, 8.55, 18.98], [-4.05, 8.44, 18.98], [1.97, 4.2, 20.36], [-6.03, 7.01, 20.44], [-3.98, 8.47, 21.83], [-5.95, 5.71, 21.88], [3.93, 5.59, 21.82], [-6.03, 6.91, 23.27], [1.94, 4.14, 23.08], [3.97, 5.66, 25.07], [1.9, 3.03, 24.56], [-4.03, 8.46, 24.6], [1.87, 4.33, 25.71], [-2.03, 4.23, 6.5], [-0.0, 5.64, 7.54], [-2.0, 3.03, 7.76], [-0.04, 2.67, 7.68], [-2.03, 4.16, 9.17], [1.97, 6.91, 9.02], [0.0, 2.82, 10.53], [2.07, 5.74, 10.48], [-0.06, 5.61, 10.48], [1.98, 7.0, 11.9], [-2.03, 4.17, 11.93], [0.01, 5.66, 13.33], [-1.95, 2.89, 13.33], [-0.06, 2.77, 13.33], [-2.03, 4.17, 14.73], [1.98, 7.0, 14.76], [0.0, 2.83, 16.16], [2.05, 5.72, 16.16], [-0.05, 5.6, 16.16], [1.98, 7.0, 17.55], [-2.03, 4.17, 17.59], [0.01, 5.66, 18.98], [-1.95, 2.89, 18.98], [-0.06, 2.77, 18.98], [-2.03, 4.15, 20.38], [1.97, 7.0, 20.46], [0.01, 2.79, 21.76], [2.08, 5.64, 21.79], [-0.07, 5.6, 21.84], [1.98, 6.93, 23.33], [-2.07, 4.18, 23.22], [-0.1, 5.73, 24.84], [-2.04, 2.83, 24.36], [-0.08, 2.77, 24.53], [-1.96, 4.01, 26.12], [-4.74, 4.53, 45.36], [-5.13, 4.0, 44.08], [-0.68, 8.16, 43.81], [-2.68, 9.59, 43.82], [-3.19, 6.74, 43.58], [-4.61, 4.73, 42.77], [-3.69, 10.26, 42.81], [-3.72, 5.99, 42.46], [-4.57, 9.01, 42.42], [-7.14, 5.39, 41.75], [1.32, 2.51, 41.47], [-4.68, 6.76, 41.47], [-5.13, 8.23, 41.17], [-2.1, 8.26, 40.86], [-4.8, 8.69, 39.83], [-1.8, 8.69, 39.5], [-0.28, 8.76, 39.15], [-2.28, 10.15, 39.19], [-3.82, 5.84, 38.99], [-2.39, 7.88, 38.3], [-3.25, 10.88, 38.19], [-3.26, 6.63, 37.92], [-6.39, 6.46, 37.81], [-3.8, 10.08, 37.12], [1.71, 3.07, 36.93], [-4.28, 7.35, 36.96], [-5.81, 7.28, 36.62], [-4.78, 4.47, 36.31], [-6.08, 6.86, 35.26], [-5.07, 4.05, 34.95], [-0.58, 8.26, 34.63], [-2.58, 9.66, 34.62], [-3.07, 6.92, 34.45], [-4.48, 4.87, 33.75], [-3.6, 10.36, 33.65], [-3.61, 6.12, 33.38], [-4.47, 9.12, 33.27], [-7.06, 5.5, 32.58], [1.41, 2.58, 32.41], [-4.58, 6.84, 32.38], [-5.06, 8.31, 32.06], [-2.19, 8.16, 31.41], [-4.81, 8.74, 30.69], [-1.78, 8.72, 30.13], [-0.21, 8.85, 30.0], [-2.24, 10.24, 30.0], [-2.97, 5.79, 28.49], [-2.16, 8.18, 28.74], [-3.17, 11.08, 29.04], [-2.75, 7.03, 27.78], [-6.12, 6.56, 28.73], [-3.79, 10.48, 27.89], [1.82, 3.23, 28.05], [-4.19, 7.75, 27.61], [-5.69, 7.53, 27.57], [-6.12, 7.13, 26.22], [-0.75, 1.7, 45.36], [-1.14, 1.16, 44.08], [3.31, 5.33, 43.81], [1.32, 6.75, 43.82], [0.8, 3.9, 43.58], [-0.62, 1.9, 42.77], [0.3, 7.42, 42.81], [0.28, 3.16, 42.46], [-0.58, 6.18, 42.42], [-3.15, 2.56, 41.75], [-2.68, 5.34, 41.47], [-0.69, 3.92, 41.47], [-1.14, 5.4, 41.17], [1.9, 5.42, 40.86], [-0.81, 5.85, 39.83], [2.19, 5.86, 39.5], [3.72, 5.92, 39.15], [1.72, 7.32, 39.19], [0.18, 3.0, 38.99], [1.6, 5.05, 38.3], [0.74, 8.04, 38.19], [0.73, 3.8, 37.92], [-2.4, 3.63, 37.81], [0.2, 7.25, 37.12], [-2.29, 5.91, 36.93], [-0.29, 4.52, 36.96], [-1.81, 4.45, 36.62], [-0.79, 1.64, 36.31], [-2.09, 4.03, 35.26], [-1.07, 1.22, 34.95], [3.41, 5.43, 34.63], [1.42, 6.83, 34.62], [0.93, 4.08, 34.45], [-0.49, 2.04, 33.75], [0.4, 7.53, 33.65], [0.39, 3.29, 33.38], [-0.47, 6.28, 33.27], [-3.07, 2.67, 32.58], [-2.59, 5.41, 32.41], [-0.59, 4.01, 32.38], [-1.05, 5.47, 32.06], [2.07, 5.5, 31.84], [-0.72, 5.89, 30.71], [2.29, 5.96, 30.48], [3.82, 6.08, 30.07], [1.75, 7.4, 30.2], [0.2, 3.13, 30.02], [1.64, 5.18, 29.29], [0.77, 8.0, 29.11], [0.76, 3.93, 28.96], [-2.36, 3.47, 28.54], [0.21, 7.1, 28.12], [-2.14, 7.1, 26.41], [-0.26, 4.43, 27.86], [-1.35, 3.36, 27.33], [-0.83, 1.98, 27.22]], "largest_force_eV_per_A": 0.024}, "notes_on_the_results": {"warnings": ["BaTiO₃'s bare levels, and so the dipole, are those of its partly filled plane, and may be far from a real surface's. So may the line-up, where the crystals hardly bond.", "The joined cell has rearranged, moving an atom of O in P₂O₅ by 2.6 Å, and another search could end elsewhere.", "The crystals have begun to react or mix, and the values include that. These atoms have lost at least half of their shortest bonds to their own crystal, and are bonded to the other: 1 O of P₂O₅ (from P to Ti)."]}, "run_times": ["structure search with the learned potential PET-MAD and D3 (217 atoms): 1,068 s on 16 vCPUs (AMD EPYC).", "r²SCAN+rVV10 potentials and edges of a bulk crystal in our DFT code, 2 runs (5 to 28 atoms): 7 to 8 s each on 16 vCPUs (AMD EPYC, Intel Xeon).", "HSE06 band edges of a bulk crystal in our DFT code (5 atoms): 6 s on 16 vCPUs (AMD EPYC).", "HSE06 band edges of a bulk crystal in our DFT code (28 atoms): 6 s on 60 vCPUs (AMD EPYC).", "r²SCAN+rVV10 relaxation of a slab in our DFT code, 3 runs (105 to 217 atoms): 99 to 1,201 s each on 16 vCPUs (AMD EPYC).", "r²SCAN+rVV10 single point of a slab in our DFT code, 3 runs (105 to 217 atoms): 34 to 201 s each on 16 vCPUs (AMD EPYC)."]}